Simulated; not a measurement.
{"reaction": "Cu(acac) + HI → CuH(acac)I", "what": "Oxidative addition in the gas: the metal inserts into the I–H bond of HI.", "abbreviations": {"acac": "acetylacetonate, C5H7O2"}, "about": "One reaction of two uncharged molecules in the gas. The first is a precursor for atomic layer or chemical vapour deposition, a fragment of one or the product of its earlier exchanges, and the other a co-reactant, etchant, by-product or radical that it may meet. Such reactions run where doses overlap, and are only analogues of those on a surface. The reaction was listed by rule, so the same pair may react faster in another way, and its molecules may never have been made. Each is taken as a monomer, though some, such as BH3 and many of Al's, dimerise. Formulas show which atoms are joined, and no multiple bonds.", "method": {"program": "PySCF 2.15.1, in Gaussian basis sets with density fitting. Elements beyond Kr have scalar-relativistic core potentials, and lighter ones no relativity.", "search": "The learned potential OrbMol-v2 searched each molecule's shapes, conformers and spins. It sought the path from random guesses with the bonds half made, and by drawing the free molecules together, and followed each saddle down on both sides. Isomers of one complex are taken to interconvert freely.", "structures": "The lowest few forms of each molecule and the lowest path's saddles were relaxed in ωB97X-D3(BJ), in def2-TZVP with def2-SVP on C and H. So were that path's intermediates, and the reactants' complex and the deepest one where the potential binds them by over 34 kJ/mol, in one whole spin. That functional also gave the harmonic vibrations (by finite differences), the dipoles, the Mayer bond orders and the Hirshfeld charges, whose free atoms are spherical, spin-restricted Hartree–Fock ones.", "energies": "Single points on those structures in def2-TZVPD, with no counterpoise correction. ωB97M-V is the main method, and each molecule has the spin that is lowest in it. Open shells are unrestricted, and so is a singlet saddle, pair's complex or molecule with a partly filled d shell, where ωB97X-D3(BJ) finds that lower. Those states were tested for stability only in that functional, from which the others start. The d⁰ molecules of Cr, Ru and Os were tested too, unless a doubt says otherwise, but are taken as open shells only where all four functionals prefer that by 8 kJ/mol or more, since exact exchange favours it. Other singlet molecules are restricted and untested. r²SCAN has no exact exchange, and usually puts barriers too low. Spin–orbit coupling is left out, but for the levels of free O, OH and halogen atoms, which are from separate first-order PBE0 runs in our DFT code.", "thermal_terms": "Ideal gases at 1 bar, of rigid rotors with unscaled harmonic vibrations, each in one conformer. The entropy of modes under about 100 cm⁻¹ is damped by Grimme's formula. All the methods share these terms."}, "known_errors": ["Against measurements on small molecules, ωB97M-V missed three of our five marks. Its reaction enthalpies are off by 7 kJ/mol on average (8%) in 27 cases with no transition metal, which passed, and by 20 (24%) in 14 with one, which missed. Its 16 rates of abstraction are off threefold on average, which passed. Its 12 other rates are off twentyfold, and their changes between like cases by 106%, which missed. The worst are its only two of transition metals: Ti(NMe2)4 with NH3 is ten million times too slow, for no known reason, and Fe(CO)4 with H2, which changes spin, 20,000 times too fast. Its 20 activation energies are off by 7 kJ/mol (42%), which missed. In that order CCSD(T), which lacks that Ti case, is off by 6%, 16%, elevenfold, eightfold and 21%. Four more cases have no calculated rate. Nearly all the rates are of silanes and germanes, and none is of Mo, W, Ru, Rh or Ir, nor of an exchange between centres, a silylation, an addition to an oxo or a transfer of O.", "In 47 random cases with a rate, most of them small, a separate search from other random starts gave one over ten times higher in 1 (2%), by 300,000 times, and over ten times lower in 2.", "DFT refines only the potential's lowest saddle for a stage, unless that fails. "], "caution": "Some of these results are doubtful; see the notes after them.", "molecules": {"Cu(acac)": {"spin": "singlet", "charges_e": ["Cu +0.41"], "dipole_D": 0.51, "symmetry_number": 2}, "HI": {"spin": "singlet", "reacting_bonds": ["I–H 1.61 Å, order 0.99"], "charges_e": ["I -0.06"], "dipole_D": 0.51, "symmetry_number": 1}, "CuH(acac)I": {"spin": "triplet", "reacting_bonds": ["Cu–I 2.46 Å, order 0.99", "Cu–H 1.78 Å, order 0.42"], "charges_e": ["Cu +0.53"], "dipole_D": 6.16, "symmetry_number": 1}}, "the_parted_bond_in_the_product": "I–H 2.64 Å, order 0.15", "reaction_enthalpy_at_298_K_kJ_mol": {"ωB97M-V": 104.0, "PW6B95-D3(BJ)": 77.1, "PBE0-D3(BJ)": 62.1, "r²SCAN-D4": 7.6, "range": "96.4 kJ/mol, 154% of their mean size", "signs": "agree"}, "of_which_zero_point_kJ_mol": -3.6, "reaction_entropy_at_298_K_J_mol_K": -116.1, "ωB97M-V_reaction_free_energy_at_1_bar_kJ_mol": {"100 °C": 148.0, "200 °C": 160.3, "300 °C": 172.6, "400 °C": 184.7}, "paths": [{"whole_spin": "singlet", "tries": 288, "path": "None was found, which doesn't show that the reaction is slow.", "lowest_complexes_found": [{"what": "the reactants' complex", "enthalpy_over_the_free_reactants_at_298_K_kJ_mol": {"ωB97M-V": -64.0, "PW6B95-D3(BJ)": -67.1, "PBE0-D3(BJ)": -72.4, "r²SCAN-D4": -86.3, "range": "22.3 kJ/mol, 31% of their mean size", "signs": "agree"}, "entropy_at_298_K_J_mol_K": -122.2, "parting": ["I–H 1.61 Å, order 0.95"], "forming": ["Cu–I 2.46 Å, order 0.62", "Cu–H 3.14 Å, order 0.00"], "charge_on_the_first_reactants_atoms_e": -0.17}]}, {"whole_spin": "triplet", "tries": 72, "path": "The lowest found, which DFT didn't confirm whole, so it has no rate. A lower one may exist.", "stages": [{"no_way_in": "The potential has a fall into the product, but in ωB97X-D3(BJ) that starts 204 kJ/mol above the free reactants in their lowest states, so it says nothing of their barrier."}]}], "doubts": ["Some of these results are doubtful; see the notes after them."], "notes_on_the_results": {"caution": ["No singlet minimum was found for CuH(acac)I. In ωB97X-D3(BJ) every such start rearranged, the best to a form at least 180 kJ/mol lower, in which a new H–I bond has formed. So the values below are for a high-lying triplet, and not for what the pair would really form."], "doubts": ["In ωB97X-D3(BJ) CuH(acac)I has a singlet form at least 180 kJ/mol lower, in which a new H–I bond has formed, so it may not last."]}, "run_times": ["search over shapes, conformers and spins, with the learned potential OrbMol-v2, 3 runs (2 to 17 atoms): 7 to 68 s each on 4 vCPUs (AMD EPYC, Intel Xeon).", "ωB97X-D3(BJ) relaxations and vibrations, and single points in four functionals, in PySCF, 2 runs (15 to 17 atoms): 733 to 5,300 s each on 8 vCPUs (AMD EPYC).", "ωB97X-D3(BJ) relaxations and vibrations, and single points in four functionals, in PySCF (2 atoms): 11 s on 4 vCPUs (AMD EPYC).", "search for a reaction's path, with the learned potential OrbMol-v2, 3 runs (17 atoms): 362 to 905 s each on 16 vCPUs (AMD EPYC, Intel Xeon).", "ωB97X-D3(BJ) relaxation of a complex, its vibrations, and single points in four functionals, in PySCF (17 atoms): 1,500 s on 8 vCPUs (AMD EPYC).", "ωB97X-D3(BJ) single points along a path, in PySCF (17 atoms): 3,160 s on 8 vCPUs (AMD EPYC)."]}